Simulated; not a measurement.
{"series": "OH replaced by X (3.3 per nm², or 1/4 for each (1×1) cell of the unreconstructed face), on hydroxylated MgO(111), with 13.1 bridging OH per nm²", "what_changes": "the halogen X", "about": "These values are gathered from the members' own records, and the series may have further members that aren't given here. A pair of members is compared in the methods that have both. The methods disagree on it if two put it in opposite orders, each by more than any stated margin, and it's otherwise too close to tell if one is within that margin. Signs are counted likewise. A percentage is null where the mean size is within the margin. Agreement between methods doesn't show that they're right.", "quantities": [{"quantity": "the mean energy of OH(surface) + HX(g) → X(surface) + H₂O(g), in eV", "methods_and_checks": ["r²SCAN+rVV10, on the lowest structures that a search on learned potentials and DFT's relaxations found. A mean or a change counts from the starting surface. RPBE, rev-vdW-DF2 and HSE06 are single points on the r²SCAN+rVV10 structures and lattice, and of those only rev-vdW-DF2 has dispersion. The cell keeps the untreated lattice, so a modified layer can be strained. Energies have no zero-point, thermal or spin–orbit terms, and none is a barrier. These values haven't been checked against measurements."], "members": [{"member": "F", "note": "The added atoms lie on the surface, and break none of its back bonds.", "r²SCAN+rVV10": -0.9, "RPBE": -1.01, "rev-vdW-DF2": -0.89, "HSE06": -0.94}, {"member": "Cl", "note": "The added atoms lie on the surface, and break none of its back bonds.", "r²SCAN+rVV10": -0.22, "RPBE": -0.1, "rev-vdW-DF2": -0.18, "HSE06": -0.22}, {"member": "Br", "note": "The added atoms lie on the surface, and break none of its back bonds.", "r²SCAN+rVV10": -0.11, "RPBE": 0.04, "rev-vdW-DF2": -0.06, "HSE06": -0.1}], "agreement": {"margin": 0.03, "all methods": {"on_each_member's_sign": {"agree": 2, "disagree": 1}, "on_each_pair's_order": {"agree": 3, "disagree": 0}}, "RPBE against r²SCAN+rVV10": {"on_each_member's_sign": {"agree": 2, "disagree": 1}, "on_each_pair's_order": {"agree": 3, "disagree": 0}, "mean_difference": 0.0533, "mean_absolute_difference_as_percent_of_the_mean_size": 30.9, "mean_absolute_difference_in_changes_between_members_as_percent_of_their_mean_size": 32.9}, "rev-vdW-DF2 against r²SCAN+rVV10": {"on_each_member's_sign": {"agree": 3, "disagree": 0}, "on_each_pair's_order": {"agree": 3, "disagree": 0}, "mean_difference": 0.0333, "mean_absolute_difference_as_percent_of_the_mean_size": 8.1, "mean_absolute_difference_in_changes_between_members_as_percent_of_their_mean_size": 5.1}, "HSE06 against r²SCAN+rVV10": {"on_each_member's_sign": {"agree": 3, "disagree": 0}, "on_each_pair's_order": {"agree": 3, "disagree": 0}, "mean_difference": -0.01, "mean_absolute_difference_as_percent_of_the_mean_size": 4.1, "mean_absolute_difference_in_changes_between_members_as_percent_of_their_mean_size": 6.3}}}, {"quantity": "the rise of the vacuum level over the slab's inside, in eV", "methods_and_checks": ["r²SCAN+rVV10, on the lowest structures that a search on learned potentials and DFT's relaxations found. A mean or a change counts from the starting surface. RPBE, rev-vdW-DF2 and HSE06 are single points on the r²SCAN+rVV10 structures and lattice, and of those only rev-vdW-DF2 has dispersion. The cell keeps the untreated lattice, so a modified layer can be strained. Energies have no zero-point, thermal or spin–orbit terms, and none is a barrier. These values haven't been checked against measurements."], "members": [{"member": "F", "r²SCAN+rVV10": 0.85, "RPBE": 0.81, "rev-vdW-DF2": 0.81, "HSE06": 0.89}, {"member": "Cl", "r²SCAN+rVV10": 2.29, "RPBE": 2.19, "rev-vdW-DF2": 2.21, "HSE06": 2.33}, {"member": "Br", "r²SCAN+rVV10": 2.92, "RPBE": 2.8, "rev-vdW-DF2": 2.82, "HSE06": 2.96}], "agreement": {"margin": 0.03, "all methods": {"on_each_member's_sign": {"agree": 3, "disagree": 0}, "on_each_pair's_order": {"agree": 3, "disagree": 0}}, "RPBE against r²SCAN+rVV10": {"on_each_member's_sign": {"agree": 3, "disagree": 0}, "on_each_pair's_order": {"agree": 3, "disagree": 0}, "mean_difference": -0.0867, "mean_absolute_difference_as_percent_of_the_mean_size": 4.3, "mean_absolute_difference_in_changes_between_members_as_percent_of_their_mean_size": 3.9}, "rev-vdW-DF2 against r²SCAN+rVV10": {"on_each_member's_sign": {"agree": 3, "disagree": 0}, "on_each_pair's_order": {"agree": 3, "disagree": 0}, "mean_difference": -0.0733, "mean_absolute_difference_as_percent_of_the_mean_size": 3.6, "mean_absolute_difference_in_changes_between_members_as_percent_of_their_mean_size": 2.9}, "HSE06 against r²SCAN+rVV10": {"on_each_member's_sign": {"agree": 3, "disagree": 0}, "on_each_pair's_order": {"agree": 3, "disagree": 0}, "mean_difference": 0.04, "mean_absolute_difference_as_percent_of_the_mean_size": 2.0, "mean_absolute_difference_in_changes_between_members_as_percent_of_their_mean_size": 0.0}}}, {"quantity": "the energy to take off MgX₂(g), in eV", "methods_and_checks": ["r²SCAN+rVV10. Each value is one local removal from the lowest structure that a search found, with ligands from within 5 Å. What stays behind was only relaxed, so a value is an upper bound, and can jump by several eV between members with the atom that was within reach and how well its hole heals. All the methods share those structures, so their agreement doesn't make such a jump a trend in etching. None has been checked against a measurement. RPBE, rev-vdW-DF2 and HSE06 are single points on the r²SCAN+rVV10 structures and lattice, and of those only rev-vdW-DF2 has dispersion. The cell keeps the untreated lattice, so a modified layer can be strained. Energies have no zero-point, thermal or spin–orbit terms, and none is a barrier."], "members": [{"member": "F", "note": "Bonds cut: 5 Mg–O and 5 Mg–F. It had 1 of its 2 ligands, and took 1 from other atoms.", "r²SCAN+rVV10": 8.03, "RPBE": 5.73, "rev-vdW-DF2": 7.05, "HSE06": 7.13}, {"member": "Cl", "note": "Bonds cut: 5 Mg–O and 5 Mg–Cl. It had 1 of its 2 ligands, and took 1 from other atoms.", "r²SCAN+rVV10": 6.02, "RPBE": 3.35, "rev-vdW-DF2": 5.16, "HSE06": 4.98}, {"member": "Br", "note": "Bonds cut: 5 Mg–O and 5 Mg–Br. It had 1 of its 2 ligands, and took 1 from other atoms.", "r²SCAN+rVV10": 5.54, "RPBE": 2.8, "rev-vdW-DF2": 4.7, "HSE06": 4.45}], "agreement": {"margin": 0.03, "all methods": {"on_each_member's_sign": {"agree": 3, "disagree": 0}, "on_each_pair's_order": {"agree": 3, "disagree": 0}}, "RPBE against r²SCAN+rVV10": {"on_each_member's_sign": {"agree": 3, "disagree": 0}, "on_each_pair's_order": {"agree": 3, "disagree": 0}, "mean_difference": -2.57, "mean_absolute_difference_as_percent_of_the_mean_size": 39.4, "mean_absolute_difference_in_changes_between_members_as_percent_of_their_mean_size": 17.7}, "rev-vdW-DF2 against r²SCAN+rVV10": {"on_each_member's_sign": {"agree": 3, "disagree": 0}, "on_each_pair's_order": {"agree": 3, "disagree": 0}, "mean_difference": -0.893, "mean_absolute_difference_as_percent_of_the_mean_size": 13.7, "mean_absolute_difference_in_changes_between_members_as_percent_of_their_mean_size": 5.6}, "HSE06 against r²SCAN+rVV10": {"on_each_member's_sign": {"agree": 3, "disagree": 0}, "on_each_pair's_order": {"agree": 3, "disagree": 0}, "mean_difference": -1.01, "mean_absolute_difference_as_percent_of_the_mean_size": 15.5, "mean_absolute_difference_in_changes_between_members_as_percent_of_their_mean_size": 7.6}}}]}